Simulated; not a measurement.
{"series": "Thermal ALD from Mo(C6H6)2 and O3", "what_changes": "the film or its face", "about": "These values are gathered from the members' own records, and the series may have further members that aren't given here. A pair of members is compared in the methods that have both. The methods disagree on it if two put it in opposite orders, each by more than any stated margin, and it's otherwise too close to tell if one is within that margin. Signs are counted likewise. A percentage is null where the mean size is within the margin. Agreement between methods doesn't show that they're right.", "quantities": [{"quantity": "the lowest temperature at which the film grows, limited or not, in K", "methods_and_checks": ["Our own mean-field simulations of thermal ALD on one face of the film, every 25 °C from 50 to 650 °C, with rate constants from plane-wave DFT: rev-vdW-DF2's structures and vibrations, and each functional's single points. Doses are 10 Pa of the precursor for 2 s and 100 Pa of each co-reactant for 10 s. optB88-vdW is close kin to rev-vdW-DF2, and RPBE has no dispersion, which can give a molecule a false barrier to landing. The model has only the film's own surface and buries free carbon only where a quantity says so, so it can miss the decomposition that ends a real window. It assumes that by-products never return, so that an uphill cycle can run, that a dose of Si or B limits itself, and that just one layer of a compound film can react in a cycle, and mixes freely. It also assumes that H and a co-reactant's own species don't crowd the precursor's, though in DFT's layers they do. Many windows rest on that, so a note gives rev-vdW-DF2's value with shared crowding where it differs. Each cycle has its own list of steps, whose choice can change a carbon-bearing precursor's growth hundreds of times, and decide whether there is any. A full layer can jam, since a step's products need their whole size in it, which can give a false lack of growth. Growth can be very sensitive to those sizes: making one residue 7% smaller cut one cycle's a hundredfold, and giving fragments that differ only in H their own sizes, in place of one, moved some onsets by over 200 K, in several functionals alike. Growth counts as the film's where it's near its composition, the precursor doesn't go on depositing with its residues, and no one foreign solid stays favoured, with over one atom a nm² of its foreign elements on the face, through all the doses (in unlimited growth, the precursor's) of the last cycle, or of most of the last ones where they swing. One usually is after some dose, so a real film may be impure. Growth doesn't count as self-limited where a longer dose of the precursor, or of a co-reactant with Al or Zn, was found to raise the deposit steeply, to several layers. All four functionals put every checked deposition from a halide, a carbonyl or RuO4 too far uphill, by about half of its enthalpy's mean size, so a lack of growth, or etching, may be false even where they agree. This model missed our pass mark against published processes (70% of each outcome right, and temperatures within 50 K, better than guessing their median and 75% in order). So did an earlier version, whose cases guided its changes. It ran at its own doses, on flat faces, and is fitted to no case, but wasn't built blind to any. Growth counted, self-limited or not, at any temperature that the paper tried, unless one foreign solid stayed favoured. The figures are rev-vdW-DF2's. Its new cases are too few for a pass. Of 6 processes that grew the metal, it grew it in 3, but all of those are just old cases with one more dose. In 6 that grew an oxide or a nitride, it grew no metal, but nothing else either. For 7 precursors, its temperatures of decomposition were a mean 219 K from the published ones (42% of the absolute temperature; +162 K with its sign), or 120 K (23%; +40 K) if their carbon can become graphite, against 85 K for guessing their median. Many of the published ones are only upper bounds, and one is disputed. On the old cases, which are no test of the changes, it grew the metal in 19 of the 24 that did (RPBE in 4, and rev-vdW-DF2 in 2 if every adsorbate crowds every other), and wrongly in 3 of the 11 that didn't. It was off by 78 K (16%; +58 K) in 18 lowest reported temperatures of growth, against 47 K for guessing, and by 267 K (50%; +255 K) in 8 of decomposition, or 126 K (24%; +37 K) with graphite, against 86 K. Temperatures outside 50 to 650 °C count as those ends, and without graphite 9 of the 15 precursors didn't decompose below 650 °C. Most of the processes that grew the metal burn the ligands of Ru, Rh or Ir, and none confirms the model's growth from a chloride, or of a silicide or an aluminide. The model also missed our pass mark on published processes for Co, Cu, Ni, Pt, W and four nitrides, with no silicide or aluminide among them. They were listed beforehand, but the model was then changed after runs on closely related cycles, and a few weren't calculated. In rev-vdW-DF2 it grew the metal in 13 of 15 that did (7 if every adsorbate crowds every other, and 4 in RPBE), though two of those were only a Cu precursor's own decomposition. The count stayed at 13 until more of nitrogen's steps were added, which made it 14, but that came after these results had been seen, so the gain is no test. It grew the metal in just 2 of 12 more that had been set aside as poorer tests. It grew a conducting nitride in 2 of 10 that did, and only from 450 °C. Of 28 that gave an oxide, another nitride or nothing, it wrongly grew the conductor in 11 (4 with that crowding), and nothing in 14. With O₂ or O₃ as the only co-reactant, all 12 processes of Co, Cu, Ni and W really gave oxides, but it gave the metal in 7. It was off by a mean 122 K (23% of the absolute temperature; +89 K with its sign) in 11 lowest reported temperatures of growth, most of all on the nitrides, against 79 K for guessing their median. In 11 temperatures of decomposition, many only bounds and none on Cu or Ni, it was off by 264 K (51%; +264 K), or 135 K (26%; +84 K) with graphite, against 66 K. Those figures count as 650 °C the 2 that didn't grow below that, and the 7 that didn't decompose (1 with graphite)."], "members": [{"member": "Mo(110)", "note": "None up to 923 K in rev-vdW-DF2, r²SCAN+rVV10, optB88-vdW and RPBE. How much of it would form wasn't calculated. With O2 or O3 alone, all 12 checked published processes of Co, Cu, Ni and W gave oxides, which can't grow in these cycles, so the growth of metallic Mo is probably false. The precursor's carbon has no sink in the model's main runs, so any that stays shuts the face, and limits the growth by assumption. A lack of deposition by the precursor alone, or a window's upper end, is therefore no sign that it's stable. In the other limit, if its carbon can also become graphite with no barrier, which may be too easy, the precursor alone first goes on depositing at 150 °C in rev-vdW-DF2. Only bare C atoms and chains become graphite, so any other fragments can jam the face, and delay that by over 100 K. Growth counts as self-limited at 525 to 650 °C in rev-vdW-DF2; 575 to 650 °C in r²SCAN+rVV10, though it's unlimited at a lower temperature. Only thresholds tell the two apart, so it may still rise in step with the dose. Growth counts as self-limited at 325 to 400 °C in RPBE, but may not be saturated, since at up to 100 K less the deposit rises steeply with a longer dose. Near or below the simulated amounts of O*, DFT's layers rebuild the face or react, so their saturation is unsure, and a real face may go on reacting."}, {"member": "Mo(111)", "note": "None up to 923 K in RPBE. With shared crowding, none. How much of it would form wasn't calculated. At 350 °C rev-vdW-DF2 favours solid C after Mo(C6H6)2, by 0.58 eV an atom; and MoO2 after O3, by 1.56 eV an atom. The model keeps such atoms on top, for another dose to remove, so a real film may be less pure, or that solid. With O2 or O3 alone, all 12 checked published processes of Co, Cu, Ni and W gave oxides, which can't grow in these cycles, so the growth of metallic Mo is probably false. The precursor's carbon has no sink in the model's main runs, so any that stays shuts the face, and limits the growth by assumption. A lack of deposition by the precursor alone, or a window's upper end, is therefore no sign that it's stable. In the other limit, if its carbon can also become graphite with no barrier, which may be too easy, the precursor alone first goes on depositing at 250 °C in rev-vdW-DF2. Only bare C atoms and chains become graphite, so any other fragments can jam the face, and delay that by over 100 K. MoO3 leaves as fast as its vapour pressure in the model allows at 625 to 650 °C in rev-vdW-DF2; 350 °C in RPBE. That rate is an upper bound, and the pressure can be several powers of ten off, so any etching, onset or end of growth there is unsure. Up to 400 °C the film is etched as MoO3 in only some functionals (350 °C in RPBE), so that may be their error. At 350 °C that gas's vapour pressure is about 1e-16 Pa in rev-vdW-DF2, 1e-20 Pa in r²SCAN+rVV10, 1e-17 Pa in optB88-vdW and 1e-5 Pa in RPBE. Near or below the simulated amounts of O*, DFT's layers rebuild the face or react, so their saturation is unsure, and a real face may go on reacting."}, {"member": "Mo(321)", "note": "With shared crowding, none. At 375 °C rev-vdW-DF2 favours solid C after Mo(C6H6)2, by 0.42 eV an atom; and MoO2 after O3, by 1.68 eV an atom. The model keeps such atoms on top, for another dose to remove, so a real film may be less pure, or that solid. With O2 or O3 alone, all 12 checked published processes of Co, Cu, Ni and W gave oxides, which can't grow in these cycles, so the growth of metallic Mo is probably false. In the model all sites are alike, and each fragment and top has the best place that was found, so on this face every site can act as the step's edge, and the terraces have no paths of their own. As the precursor lands, a ligand already lets go of much of its hold on the metal, so its binding includes that, and its first barriers aren't those of the whole molecule. Whether a search finds such a form is partly chance, and can make similar precursors' binding differ by over 2 eV. The precursor's carbon has no sink in the model's main runs, so any that stays shuts the face, and limits the growth by assumption. A lack of deposition by the precursor alone, or a window's upper end, is therefore no sign that it's stable. In the other limit, if its carbon can also become graphite with no barrier, which may be too easy, the precursor alone first goes on depositing at 150 °C in rev-vdW-DF2. Only bare C atoms and chains become graphite, so any other fragments can jam the face, and delay that by over 100 K. MoO3 leaves as fast as its vapour pressure in the model allows at 300 to 350 °C in RPBE. That rate is an upper bound, and the pressure can be several powers of ten off, so any etching, onset or end of growth there is unsure. Near or below the simulated amounts of C* and O*, DFT's layers rebuild the face or react, so their saturation is unsure, and a real face may go on reacting.", "r²SCAN+rVV10": 673.0, "optB88-vdW": 648.0}]}, {"quantity": "the lowest temperature at which the precursor by itself goes on depositing its metal, or a carbide, nitride, oxide or phosphide of it, in K", "methods_and_checks": ["Our own mean-field simulations of thermal ALD on one face of the film, every 25 °C from 50 to 650 °C, with rate constants from plane-wave DFT: rev-vdW-DF2's structures and vibrations, and each functional's single points. Doses are 10 Pa of the precursor for 2 s and 100 Pa of each co-reactant for 10 s. optB88-vdW is close kin to rev-vdW-DF2, and RPBE has no dispersion, which can give a molecule a false barrier to landing. The model has only the film's own surface and buries free carbon only where a quantity says so, so it can miss the decomposition that ends a real window. It assumes that by-products never return, so that an uphill cycle can run, that a dose of Si or B limits itself, and that just one layer of a compound film can react in a cycle, and mixes freely. It also assumes that H and a co-reactant's own species don't crowd the precursor's, though in DFT's layers they do. Many windows rest on that, so a note gives rev-vdW-DF2's value with shared crowding where it differs. Each cycle has its own list of steps, whose choice can change a carbon-bearing precursor's growth hundreds of times, and decide whether there is any. A full layer can jam, since a step's products need their whole size in it, which can give a false lack of growth. Growth can be very sensitive to those sizes: making one residue 7% smaller cut one cycle's a hundredfold, and giving fragments that differ only in H their own sizes, in place of one, moved some onsets by over 200 K, in several functionals alike. Growth counts as the film's where it's near its composition, the precursor doesn't go on depositing with its residues, and no one foreign solid stays favoured, with over one atom a nm² of its foreign elements on the face, through all the doses (in unlimited growth, the precursor's) of the last cycle, or of most of the last ones where they swing. One usually is after some dose, so a real film may be impure. Growth doesn't count as self-limited where a longer dose of the precursor, or of a co-reactant with Al or Zn, was found to raise the deposit steeply, to several layers. All four functionals put every checked deposition from a halide, a carbonyl or RuO4 too far uphill, by about half of its enthalpy's mean size, so a lack of growth, or etching, may be false even where they agree. This model missed our pass mark against published processes (70% of each outcome right, and temperatures within 50 K, better than guessing their median and 75% in order). So did an earlier version, whose cases guided its changes. It ran at its own doses, on flat faces, and is fitted to no case, but wasn't built blind to any. Growth counted, self-limited or not, at any temperature that the paper tried, unless one foreign solid stayed favoured. The figures are rev-vdW-DF2's. Its new cases are too few for a pass. Of 6 processes that grew the metal, it grew it in 3, but all of those are just old cases with one more dose. In 6 that grew an oxide or a nitride, it grew no metal, but nothing else either. For 7 precursors, its temperatures of decomposition were a mean 219 K from the published ones (42% of the absolute temperature; +162 K with its sign), or 120 K (23%; +40 K) if their carbon can become graphite, against 85 K for guessing their median. Many of the published ones are only upper bounds, and one is disputed. On the old cases, which are no test of the changes, it grew the metal in 19 of the 24 that did (RPBE in 4, and rev-vdW-DF2 in 2 if every adsorbate crowds every other), and wrongly in 3 of the 11 that didn't. It was off by 78 K (16%; +58 K) in 18 lowest reported temperatures of growth, against 47 K for guessing, and by 267 K (50%; +255 K) in 8 of decomposition, or 126 K (24%; +37 K) with graphite, against 86 K. Temperatures outside 50 to 650 °C count as those ends, and without graphite 9 of the 15 precursors didn't decompose below 650 °C. Most of the processes that grew the metal burn the ligands of Ru, Rh or Ir, and none confirms the model's growth from a chloride, or of a silicide or an aluminide. The model also missed our pass mark on published processes for Co, Cu, Ni, Pt, W and four nitrides, with no silicide or aluminide among them. They were listed beforehand, but the model was then changed after runs on closely related cycles, and a few weren't calculated. In rev-vdW-DF2 it grew the metal in 13 of 15 that did (7 if every adsorbate crowds every other, and 4 in RPBE), though two of those were only a Cu precursor's own decomposition. The count stayed at 13 until more of nitrogen's steps were added, which made it 14, but that came after these results had been seen, so the gain is no test. It grew the metal in just 2 of 12 more that had been set aside as poorer tests. It grew a conducting nitride in 2 of 10 that did, and only from 450 °C. Of 28 that gave an oxide, another nitride or nothing, it wrongly grew the conductor in 11 (4 with that crowding), and nothing in 14. With O₂ or O₃ as the only co-reactant, all 12 processes of Co, Cu, Ni and W really gave oxides, but it gave the metal in 7. It was off by a mean 122 K (23% of the absolute temperature; +89 K with its sign) in 11 lowest reported temperatures of growth, most of all on the nitrides, against 79 K for guessing their median. In 11 temperatures of decomposition, many only bounds and none on Cu or Ni, it was off by 264 K (51%; +264 K), or 135 K (26%; +84 K) with graphite, against 66 K. Those figures count as 650 °C the 2 that didn't grow below that, and the 7 that didn't decompose (1 with graphite)."], "members": [{"member": "Mo(110)", "note": "Perhaps lower in RPBE. The precursor's carbon has no sink in the model's main runs, so any that stays shuts the face, and limits the growth by assumption. A lack of deposition by the precursor alone, or a window's upper end, is therefore no sign that it's stable. In the other limit, if its carbon can also become graphite with no barrier, which may be too easy, the precursor alone first goes on depositing at 150 °C in rev-vdW-DF2. Only bare C atoms and chains become graphite, so any other fragments can jam the face, and delay that by over 100 K."}, {"member": "Mo(111)", "note": "No temperature can be given in rev-vdW-DF2, r²SCAN+rVV10, optB88-vdW and RPBE. The precursor's carbon has no sink in the model's main runs, so any that stays shuts the face, and limits the growth by assumption. A lack of deposition by the precursor alone, or a window's upper end, is therefore no sign that it's stable. In the other limit, if its carbon can also become graphite with no barrier, which may be too easy, the precursor alone first goes on depositing at 250 °C in rev-vdW-DF2. Only bare C atoms and chains become graphite, so any other fragments can jam the face, and delay that by over 100 K."}, {"member": "Mo(321)", "note": "No temperature can be given in rev-vdW-DF2 and r²SCAN+rVV10. In the model all sites are alike, and each fragment and top has the best place that was found, so on this face every site can act as the step's edge, and the terraces have no paths of their own. As the precursor lands, a ligand already lets go of much of its hold on the metal, so its binding includes that, and its first barriers aren't those of the whole molecule. Whether a search finds such a form is partly chance, and can make similar precursors' binding differ by over 2 eV. The precursor's carbon has no sink in the model's main runs, so any that stays shuts the face, and limits the growth by assumption. A lack of deposition by the precursor alone, or a window's upper end, is therefore no sign that it's stable. In the other limit, if its carbon can also become graphite with no barrier, which may be too easy, the precursor alone first goes on depositing at 150 °C in rev-vdW-DF2. Only bare C atoms and chains become graphite, so any other fragments can jam the face, and delay that by over 100 K. Near or below the simulated amounts of C*, DFT's layers rebuild the face or react, so their saturation is unsure, and a real face may go on reacting."}]}, {"quantity": "the lowest temperature at which one dose of the precursor by itself leaves a C atom a nm² in broken ligands, in K", "methods_and_checks": ["Our own mean-field simulations of thermal ALD on one face of the film, every 25 °C from 50 to 650 °C, with rate constants from plane-wave DFT: rev-vdW-DF2's structures and vibrations, and each functional's single points. Doses are 10 Pa of the precursor for 2 s and 100 Pa of each co-reactant for 10 s. optB88-vdW is close kin to rev-vdW-DF2, and RPBE has no dispersion, which can give a molecule a false barrier to landing. The model has only the film's own surface and buries free carbon only where a quantity says so, so it can miss the decomposition that ends a real window. It assumes that by-products never return, so that an uphill cycle can run, that a dose of Si or B limits itself, and that just one layer of a compound film can react in a cycle, and mixes freely. It also assumes that H and a co-reactant's own species don't crowd the precursor's, though in DFT's layers they do. Many windows rest on that, so a note gives rev-vdW-DF2's value with shared crowding where it differs. Each cycle has its own list of steps, whose choice can change a carbon-bearing precursor's growth hundreds of times, and decide whether there is any. A full layer can jam, since a step's products need their whole size in it, which can give a false lack of growth. Growth can be very sensitive to those sizes: making one residue 7% smaller cut one cycle's a hundredfold, and giving fragments that differ only in H their own sizes, in place of one, moved some onsets by over 200 K, in several functionals alike. Growth counts as the film's where it's near its composition, the precursor doesn't go on depositing with its residues, and no one foreign solid stays favoured, with over one atom a nm² of its foreign elements on the face, through all the doses (in unlimited growth, the precursor's) of the last cycle, or of most of the last ones where they swing. One usually is after some dose, so a real film may be impure. Growth doesn't count as self-limited where a longer dose of the precursor, or of a co-reactant with Al or Zn, was found to raise the deposit steeply, to several layers. All four functionals put every checked deposition from a halide, a carbonyl or RuO4 too far uphill, by about half of its enthalpy's mean size, so a lack of growth, or etching, may be false even where they agree. This model missed our pass mark against published processes (70% of each outcome right, and temperatures within 50 K, better than guessing their median and 75% in order). So did an earlier version, whose cases guided its changes. It ran at its own doses, on flat faces, and is fitted to no case, but wasn't built blind to any. Growth counted, self-limited or not, at any temperature that the paper tried, unless one foreign solid stayed favoured. The figures are rev-vdW-DF2's. Its new cases are too few for a pass. Of 6 processes that grew the metal, it grew it in 3, but all of those are just old cases with one more dose. In 6 that grew an oxide or a nitride, it grew no metal, but nothing else either. For 7 precursors, its temperatures of decomposition were a mean 219 K from the published ones (42% of the absolute temperature; +162 K with its sign), or 120 K (23%; +40 K) if their carbon can become graphite, against 85 K for guessing their median. Many of the published ones are only upper bounds, and one is disputed. On the old cases, which are no test of the changes, it grew the metal in 19 of the 24 that did (RPBE in 4, and rev-vdW-DF2 in 2 if every adsorbate crowds every other), and wrongly in 3 of the 11 that didn't. It was off by 78 K (16%; +58 K) in 18 lowest reported temperatures of growth, against 47 K for guessing, and by 267 K (50%; +255 K) in 8 of decomposition, or 126 K (24%; +37 K) with graphite, against 86 K. Temperatures outside 50 to 650 °C count as those ends, and without graphite 9 of the 15 precursors didn't decompose below 650 °C. Most of the processes that grew the metal burn the ligands of Ru, Rh or Ir, and none confirms the model's growth from a chloride, or of a silicide or an aluminide. The model also missed our pass mark on published processes for Co, Cu, Ni, Pt, W and four nitrides, with no silicide or aluminide among them. They were listed beforehand, but the model was then changed after runs on closely related cycles, and a few weren't calculated. In rev-vdW-DF2 it grew the metal in 13 of 15 that did (7 if every adsorbate crowds every other, and 4 in RPBE), though two of those were only a Cu precursor's own decomposition. The count stayed at 13 until more of nitrogen's steps were added, which made it 14, but that came after these results had been seen, so the gain is no test. It grew the metal in just 2 of 12 more that had been set aside as poorer tests. It grew a conducting nitride in 2 of 10 that did, and only from 450 °C. Of 28 that gave an oxide, another nitride or nothing, it wrongly grew the conductor in 11 (4 with that crowding), and nothing in 14. With O₂ or O₃ as the only co-reactant, all 12 processes of Co, Cu, Ni and W really gave oxides, but it gave the metal in 7. It was off by a mean 122 K (23% of the absolute temperature; +89 K with its sign) in 11 lowest reported temperatures of growth, most of all on the nitrides, against 79 K for guessing their median. In 11 temperatures of decomposition, many only bounds and none on Cu or Ni, it was off by 264 K (51%; +264 K), or 135 K (26%; +84 K) with graphite, against 66 K. Those figures count as 650 °C the 2 that didn't grow below that, and the 7 that didn't decompose (1 with graphite)."], "members": [{"member": "Mo(110)", "note": "Perhaps lower in rev-vdW-DF2, r²SCAN+rVV10, optB88-vdW and RPBE. The precursor's carbon has no sink in the model's main runs, so any that stays shuts the face, and limits the growth by assumption. A lack of deposition by the precursor alone, or a window's upper end, is therefore no sign that it's stable. In the other limit, if its carbon can also become graphite with no barrier, which may be too easy, the precursor alone first goes on depositing at 150 °C in rev-vdW-DF2. Only bare C atoms and chains become graphite, so any other fragments can jam the face, and delay that by over 100 K."}, {"member": "Mo(111)", "note": "None up to 923 K in RPBE. Perhaps lower in rev-vdW-DF2, r²SCAN+rVV10 and optB88-vdW. The precursor's carbon has no sink in the model's main runs, so any that stays shuts the face, and limits the growth by assumption. A lack of deposition by the precursor alone, or a window's upper end, is therefore no sign that it's stable. In the other limit, if its carbon can also become graphite with no barrier, which may be too easy, the precursor alone first goes on depositing at 250 °C in rev-vdW-DF2. Only bare C atoms and chains become graphite, so any other fragments can jam the face, and delay that by over 100 K."}, {"member": "Mo(321)", "note": "Perhaps lower in rev-vdW-DF2, r²SCAN+rVV10, optB88-vdW and RPBE. In the model all sites are alike, and each fragment and top has the best place that was found, so on this face every site can act as the step's edge, and the terraces have no paths of their own. As the precursor lands, a ligand already lets go of much of its hold on the metal, so its binding includes that, and its first barriers aren't those of the whole molecule. Whether a search finds such a form is partly chance, and can make similar precursors' binding differ by over 2 eV. The precursor's carbon has no sink in the model's main runs, so any that stays shuts the face, and limits the growth by assumption. A lack of deposition by the precursor alone, or a window's upper end, is therefore no sign that it's stable. In the other limit, if its carbon can also become graphite with no barrier, which may be too easy, the precursor alone first goes on depositing at 150 °C in rev-vdW-DF2. Only bare C atoms and chains become graphite, so any other fragments can jam the face, and delay that by over 100 K. Near or below the simulated amounts of C*, DFT's layers rebuild the face or react, so their saturation is unsure, and a real face may go on reacting."}]}, {"quantity": "the lowest temperature at which the precursor by itself goes on depositing if its carbon can also become graphite with no barrier, in K", "methods_and_checks": ["Our own mean-field simulations of thermal ALD on one face of the film, every 25 °C from 50 to 650 °C, with rate constants from plane-wave DFT: rev-vdW-DF2's structures and vibrations, and each functional's single points. Doses are 10 Pa of the precursor for 2 s and 100 Pa of each co-reactant for 10 s. optB88-vdW is close kin to rev-vdW-DF2, and RPBE has no dispersion, which can give a molecule a false barrier to landing. The model has only the film's own surface and buries free carbon only where a quantity says so, so it can miss the decomposition that ends a real window. It assumes that by-products never return, so that an uphill cycle can run, that a dose of Si or B limits itself, and that just one layer of a compound film can react in a cycle, and mixes freely. It also assumes that H and a co-reactant's own species don't crowd the precursor's, though in DFT's layers they do. Many windows rest on that, so a note gives rev-vdW-DF2's value with shared crowding where it differs. Each cycle has its own list of steps, whose choice can change a carbon-bearing precursor's growth hundreds of times, and decide whether there is any. A full layer can jam, since a step's products need their whole size in it, which can give a false lack of growth. Growth can be very sensitive to those sizes: making one residue 7% smaller cut one cycle's a hundredfold, and giving fragments that differ only in H their own sizes, in place of one, moved some onsets by over 200 K, in several functionals alike. Growth counts as the film's where it's near its composition, the precursor doesn't go on depositing with its residues, and no one foreign solid stays favoured, with over one atom a nm² of its foreign elements on the face, through all the doses (in unlimited growth, the precursor's) of the last cycle, or of most of the last ones where they swing. One usually is after some dose, so a real film may be impure. Growth doesn't count as self-limited where a longer dose of the precursor, or of a co-reactant with Al or Zn, was found to raise the deposit steeply, to several layers. All four functionals put every checked deposition from a halide, a carbonyl or RuO4 too far uphill, by about half of its enthalpy's mean size, so a lack of growth, or etching, may be false even where they agree. This model missed our pass mark against published processes (70% of each outcome right, and temperatures within 50 K, better than guessing their median and 75% in order). So did an earlier version, whose cases guided its changes. It ran at its own doses, on flat faces, and is fitted to no case, but wasn't built blind to any. Growth counted, self-limited or not, at any temperature that the paper tried, unless one foreign solid stayed favoured. The figures are rev-vdW-DF2's. Its new cases are too few for a pass. Of 6 processes that grew the metal, it grew it in 3, but all of those are just old cases with one more dose. In 6 that grew an oxide or a nitride, it grew no metal, but nothing else either. For 7 precursors, its temperatures of decomposition were a mean 219 K from the published ones (42% of the absolute temperature; +162 K with its sign), or 120 K (23%; +40 K) if their carbon can become graphite, against 85 K for guessing their median. Many of the published ones are only upper bounds, and one is disputed. On the old cases, which are no test of the changes, it grew the metal in 19 of the 24 that did (RPBE in 4, and rev-vdW-DF2 in 2 if every adsorbate crowds every other), and wrongly in 3 of the 11 that didn't. It was off by 78 K (16%; +58 K) in 18 lowest reported temperatures of growth, against 47 K for guessing, and by 267 K (50%; +255 K) in 8 of decomposition, or 126 K (24%; +37 K) with graphite, against 86 K. Temperatures outside 50 to 650 °C count as those ends, and without graphite 9 of the 15 precursors didn't decompose below 650 °C. Most of the processes that grew the metal burn the ligands of Ru, Rh or Ir, and none confirms the model's growth from a chloride, or of a silicide or an aluminide. The model also missed our pass mark on published processes for Co, Cu, Ni, Pt, W and four nitrides, with no silicide or aluminide among them. They were listed beforehand, but the model was then changed after runs on closely related cycles, and a few weren't calculated. In rev-vdW-DF2 it grew the metal in 13 of 15 that did (7 if every adsorbate crowds every other, and 4 in RPBE), though two of those were only a Cu precursor's own decomposition. The count stayed at 13 until more of nitrogen's steps were added, which made it 14, but that came after these results had been seen, so the gain is no test. It grew the metal in just 2 of 12 more that had been set aside as poorer tests. It grew a conducting nitride in 2 of 10 that did, and only from 450 °C. Of 28 that gave an oxide, another nitride or nothing, it wrongly grew the conductor in 11 (4 with that crowding), and nothing in 14. With O₂ or O₃ as the only co-reactant, all 12 processes of Co, Cu, Ni and W really gave oxides, but it gave the metal in 7. It was off by a mean 122 K (23% of the absolute temperature; +89 K with its sign) in 11 lowest reported temperatures of growth, most of all on the nitrides, against 79 K for guessing their median. In 11 temperatures of decomposition, many only bounds and none on Cu or Ni, it was off by 264 K (51%; +264 K), or 135 K (26%; +84 K) with graphite, against 66 K. Those figures count as 650 °C the 2 that didn't grow below that, and the 7 that didn't decompose (1 with graphite)."], "members": [{"member": "Mo(110)", "note": "Perhaps lower in RPBE. The precursor's carbon has no sink in the model's main runs, so any that stays shuts the face, and limits the growth by assumption. A lack of deposition by the precursor alone, or a window's upper end, is therefore no sign that it's stable. In the other limit, if its carbon can also become graphite with no barrier, which may be too easy, the precursor alone first goes on depositing at 150 °C in rev-vdW-DF2. Only bare C atoms and chains become graphite, so any other fragments can jam the face, and delay that by over 100 K.", "rev-vdW-DF2": 423.0, "r²SCAN+rVV10": 423.0, "optB88-vdW": 423.0}, {"member": "Mo(111)", "note": "No temperature can be given in RPBE. The precursor's carbon has no sink in the model's main runs, so any that stays shuts the face, and limits the growth by assumption. A lack of deposition by the precursor alone, or a window's upper end, is therefore no sign that it's stable. In the other limit, if its carbon can also become graphite with no barrier, which may be too easy, the precursor alone first goes on depositing at 250 °C in rev-vdW-DF2. Only bare C atoms and chains become graphite, so any other fragments can jam the face, and delay that by over 100 K.", "optB88-vdW": 498.0}, {"member": "Mo(321)", "note": "In the model all sites are alike, and each fragment and top has the best place that was found, so on this face every site can act as the step's edge, and the terraces have no paths of their own. As the precursor lands, a ligand already lets go of much of its hold on the metal, so its binding includes that, and its first barriers aren't those of the whole molecule. Whether a search finds such a form is partly chance, and can make similar precursors' binding differ by over 2 eV. The precursor's carbon has no sink in the model's main runs, so any that stays shuts the face, and limits the growth by assumption. A lack of deposition by the precursor alone, or a window's upper end, is therefore no sign that it's stable. In the other limit, if its carbon can also become graphite with no barrier, which may be too easy, the precursor alone first goes on depositing at 150 °C in rev-vdW-DF2. Only bare C atoms and chains become graphite, so any other fragments can jam the face, and delay that by over 100 K. Near or below the simulated amounts of C*, DFT's layers rebuild the face or react, so their saturation is unsure, and a real face may go on reacting.", "rev-vdW-DF2": 423.0, "r²SCAN+rVV10": 473.0, "optB88-vdW": 448.0}]}, {"quantity": "the width of the film's window of self-limited growth up to 400 °C, in K (25 for each temperature in it)", "methods_and_checks": ["Our own mean-field simulations of thermal ALD on one face of the film, every 25 °C from 50 to 650 °C, with rate constants from plane-wave DFT: rev-vdW-DF2's structures and vibrations, and each functional's single points. Doses are 10 Pa of the precursor for 2 s and 100 Pa of each co-reactant for 10 s. optB88-vdW is close kin to rev-vdW-DF2, and RPBE has no dispersion, which can give a molecule a false barrier to landing. The model has only the film's own surface and buries free carbon only where a quantity says so, so it can miss the decomposition that ends a real window. It assumes that by-products never return, so that an uphill cycle can run, that a dose of Si or B limits itself, and that just one layer of a compound film can react in a cycle, and mixes freely. It also assumes that H and a co-reactant's own species don't crowd the precursor's, though in DFT's layers they do. Many windows rest on that, so a note gives rev-vdW-DF2's value with shared crowding where it differs. Each cycle has its own list of steps, whose choice can change a carbon-bearing precursor's growth hundreds of times, and decide whether there is any. A full layer can jam, since a step's products need their whole size in it, which can give a false lack of growth. Growth can be very sensitive to those sizes: making one residue 7% smaller cut one cycle's a hundredfold, and giving fragments that differ only in H their own sizes, in place of one, moved some onsets by over 200 K, in several functionals alike. Growth counts as the film's where it's near its composition, the precursor doesn't go on depositing with its residues, and no one foreign solid stays favoured, with over one atom a nm² of its foreign elements on the face, through all the doses (in unlimited growth, the precursor's) of the last cycle, or of most of the last ones where they swing. One usually is after some dose, so a real film may be impure. Growth doesn't count as self-limited where a longer dose of the precursor, or of a co-reactant with Al or Zn, was found to raise the deposit steeply, to several layers. All four functionals put every checked deposition from a halide, a carbonyl or RuO4 too far uphill, by about half of its enthalpy's mean size, so a lack of growth, or etching, may be false even where they agree. This model missed our pass mark against published processes (70% of each outcome right, and temperatures within 50 K, better than guessing their median and 75% in order). So did an earlier version, whose cases guided its changes. It ran at its own doses, on flat faces, and is fitted to no case, but wasn't built blind to any. Growth counted, self-limited or not, at any temperature that the paper tried, unless one foreign solid stayed favoured. The figures are rev-vdW-DF2's. Its new cases are too few for a pass. Of 6 processes that grew the metal, it grew it in 3, but all of those are just old cases with one more dose. In 6 that grew an oxide or a nitride, it grew no metal, but nothing else either. For 7 precursors, its temperatures of decomposition were a mean 219 K from the published ones (42% of the absolute temperature; +162 K with its sign), or 120 K (23%; +40 K) if their carbon can become graphite, against 85 K for guessing their median. Many of the published ones are only upper bounds, and one is disputed. On the old cases, which are no test of the changes, it grew the metal in 19 of the 24 that did (RPBE in 4, and rev-vdW-DF2 in 2 if every adsorbate crowds every other), and wrongly in 3 of the 11 that didn't. It was off by 78 K (16%; +58 K) in 18 lowest reported temperatures of growth, against 47 K for guessing, and by 267 K (50%; +255 K) in 8 of decomposition, or 126 K (24%; +37 K) with graphite, against 86 K. Temperatures outside 50 to 650 °C count as those ends, and without graphite 9 of the 15 precursors didn't decompose below 650 °C. Most of the processes that grew the metal burn the ligands of Ru, Rh or Ir, and none confirms the model's growth from a chloride, or of a silicide or an aluminide. The model also missed our pass mark on published processes for Co, Cu, Ni, Pt, W and four nitrides, with no silicide or aluminide among them. They were listed beforehand, but the model was then changed after runs on closely related cycles, and a few weren't calculated. In rev-vdW-DF2 it grew the metal in 13 of 15 that did (7 if every adsorbate crowds every other, and 4 in RPBE), though two of those were only a Cu precursor's own decomposition. The count stayed at 13 until more of nitrogen's steps were added, which made it 14, but that came after these results had been seen, so the gain is no test. It grew the metal in just 2 of 12 more that had been set aside as poorer tests. It grew a conducting nitride in 2 of 10 that did, and only from 450 °C. Of 28 that gave an oxide, another nitride or nothing, it wrongly grew the conductor in 11 (4 with that crowding), and nothing in 14. With O₂ or O₃ as the only co-reactant, all 12 processes of Co, Cu, Ni and W really gave oxides, but it gave the metal in 7. It was off by a mean 122 K (23% of the absolute temperature; +89 K with its sign) in 11 lowest reported temperatures of growth, most of all on the nitrides, against 79 K for guessing their median. In 11 temperatures of decomposition, many only bounds and none on Cu or Ni, it was off by 264 K (51%; +264 K), or 135 K (26%; +84 K) with graphite, against 66 K. Those figures count as 650 °C the 2 that didn't grow below that, and the 7 that didn't decompose (1 with graphite)."], "members": [{"member": "Mo(110)", "note": "With O2 or O3 alone, all 12 checked published processes of Co, Cu, Ni and W gave oxides, which can't grow in these cycles, so the growth of metallic Mo is probably false. The precursor's carbon has no sink in the model's main runs, so any that stays shuts the face, and limits the growth by assumption. A lack of deposition by the precursor alone, or a window's upper end, is therefore no sign that it's stable. In the other limit, if its carbon can also become graphite with no barrier, which may be too easy, the precursor alone first goes on depositing at 150 °C in rev-vdW-DF2. Only bare C atoms and chains become graphite, so any other fragments can jam the face, and delay that by over 100 K. Growth counts as self-limited at 525 to 650 °C in rev-vdW-DF2; 575 to 650 °C in r²SCAN+rVV10, though it's unlimited at a lower temperature. Only thresholds tell the two apart, so it may still rise in step with the dose. Growth counts as self-limited at 325 to 400 °C in RPBE, but may not be saturated, since at up to 100 K less the deposit rises steeply with a longer dose. Near or below the simulated amounts of O*, DFT's layers rebuild the face or react, so their saturation is unsure, and a real face may go on reacting.", "rev-vdW-DF2": 0.0, "r²SCAN+rVV10": 0.0, "optB88-vdW": 0.0, "RPBE": 0.0}, {"member": "Mo(111)", "note": "With shared crowding, 0 K. The precursor's own deposition leaves 50 K of rev-vdW-DF2's window if its carbon can also become graphite with no barrier. At 350 °C rev-vdW-DF2 favours solid C after Mo(C6H6)2, by 0.58 eV an atom; and MoO2 after O3, by 1.56 eV an atom. The model keeps such atoms on top, for another dose to remove, so a real film may be less pure, or that solid. With O2 or O3 alone, all 12 checked published processes of Co, Cu, Ni and W gave oxides, which can't grow in these cycles, so the growth of metallic Mo is probably false. The precursor's carbon has no sink in the model's main runs, so any that stays shuts the face, and limits the growth by assumption. A lack of deposition by the precursor alone, or a window's upper end, is therefore no sign that it's stable. In the other limit, if its carbon can also become graphite with no barrier, which may be too easy, the precursor alone first goes on depositing at 250 °C in rev-vdW-DF2. Only bare C atoms and chains become graphite, so any other fragments can jam the face, and delay that by over 100 K. MoO3 leaves as fast as its vapour pressure in the model allows at 625 to 650 °C in rev-vdW-DF2; 350 °C in RPBE. That rate is an upper bound, and the pressure can be several powers of ten off, so any etching, onset or end of growth there is unsure. Up to 400 °C the film is etched as MoO3 in only some functionals (350 °C in RPBE), so that may be their error. At 350 °C that gas's vapour pressure is about 1e-16 Pa in rev-vdW-DF2, 1e-20 Pa in r²SCAN+rVV10, 1e-17 Pa in optB88-vdW and 1e-5 Pa in RPBE. Near or below the simulated amounts of O*, DFT's layers rebuild the face or react, so their saturation is unsure, and a real face may go on reacting.", "rev-vdW-DF2": 125.0, "r²SCAN+rVV10": 75.0, "optB88-vdW": 75.0, "RPBE": 0.0}, {"member": "Mo(321)", "note": "With shared crowding, 0 K. The precursor's own deposition leaves 0 K of rev-vdW-DF2's window if its carbon can also become graphite with no barrier. At 375 °C rev-vdW-DF2 favours solid C after Mo(C6H6)2, by 0.42 eV an atom; and MoO2 after O3, by 1.68 eV an atom. The model keeps such atoms on top, for another dose to remove, so a real film may be less pure, or that solid. With O2 or O3 alone, all 12 checked published processes of Co, Cu, Ni and W gave oxides, which can't grow in these cycles, so the growth of metallic Mo is probably false. In the model all sites are alike, and each fragment and top has the best place that was found, so on this face every site can act as the step's edge, and the terraces have no paths of their own. As the precursor lands, a ligand already lets go of much of its hold on the metal, so its binding includes that, and its first barriers aren't those of the whole molecule. Whether a search finds such a form is partly chance, and can make similar precursors' binding differ by over 2 eV. The precursor's carbon has no sink in the model's main runs, so any that stays shuts the face, and limits the growth by assumption. A lack of deposition by the precursor alone, or a window's upper end, is therefore no sign that it's stable. In the other limit, if its carbon can also become graphite with no barrier, which may be too easy, the precursor alone first goes on depositing at 150 °C in rev-vdW-DF2. Only bare C atoms and chains become graphite, so any other fragments can jam the face, and delay that by over 100 K. MoO3 leaves as fast as its vapour pressure in the model allows at 300 to 350 °C in RPBE. That rate is an upper bound, and the pressure can be several powers of ten off, so any etching, onset or end of growth there is unsure. Near or below the simulated amounts of C* and O*, DFT's layers rebuild the face or react, so their saturation is unsure, and a real face may go on reacting.", "rev-vdW-DF2": 75.0, "r²SCAN+rVV10": 25.0, "optB88-vdW": 50.0, "RPBE": 75.0}], "agreement": {"margin": 25.0, "all methods but RPBE": {"on_each_member's_sign": {"agree": 1, "disagree": 0, "too_close_to_tell": 2}, "on_each_pair's_order": {"agree": 1, "disagree": 0, "too_close_to_tell": 2}}, "all methods": {"on_each_member's_sign": {"agree": 0, "disagree": 0, "too_close_to_tell": 3}, "on_each_pair's_order": {"agree": 0, "disagree": 1, "too_close_to_tell": 2}}, "r²SCAN+rVV10 against rev-vdW-DF2": {"on_each_member's_sign": {"agree": 1, "disagree": 0, "too_close_to_tell": 2}, "on_each_pair's_order": {"agree": 2, "disagree": 0, "too_close_to_tell": 1}, "mean_difference": -33.3, "mean_absolute_difference_as_percent_of_the_mean_size": 50.0, "mean_absolute_difference_in_changes_between_members_as_percent_of_their_mean_size": 40.0}, "optB88-vdW against rev-vdW-DF2": {"on_each_member's_sign": {"agree": 2, "disagree": 0, "too_close_to_tell": 1}, "on_each_pair's_order": {"agree": 2, "disagree": 0, "too_close_to_tell": 1}, "mean_difference": -25.0, "mean_absolute_difference_as_percent_of_the_mean_size": 37.5, "mean_absolute_difference_in_changes_between_members_as_percent_of_their_mean_size": 40.0}, "RPBE against rev-vdW-DF2": {"on_each_member's_sign": {"agree": 1, "disagree": 0, "too_close_to_tell": 2}, "on_each_pair's_order": {"agree": 1, "disagree": 1, "too_close_to_tell": 1}, "mean_difference": -41.7, "mean_absolute_difference_as_percent_of_the_mean_size": 62.5, "mean_absolute_difference_in_changes_between_members_as_percent_of_their_mean_size": 100.0}}}]}